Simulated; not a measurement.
{"material": "A monolayer of TiOBr₂, of NbOI₂'s type, with 180° walls", "series": ["180° walls in monolayers of NbOI₂'s type, with X and Br: the element X changes", "180° walls in monolayers of NbOI₂'s type, with Ti and X: the element X changes"], "method": "Plane-wave PAW DFT in VASP, with static nuclei and no spin or spin–orbit coupling, for a free-standing layer. The layer's type of structure is assumed, and it may never have been made in that form. Stripes of the two polarities, with two uncharged walls along the first lattice vector, are relaxed in r²SCAN+rVV10, PBEsol and LDA, each on its own uniform layer's lattice, at 500 eV and 7×2 k-points in the wider cell. The starts aren't shaken, so a wall may be at a minimum or at the top of its barrier to motion, and no reconstruction was searched for. The FFT grids are set by hand, so that compared runs share them, and VASP warns wherever one is under its accurate size.", "definitions": "The layer has metal–oxygen chains along x, which halogens bridge along y, in a rectangular cell of 8 atoms. Its polar shift is the metals' along x, from midway between their oxygens. The pairing is the difference between the long and short metal–metal distances along y. A wall's energy is half the stripes' over the uniform layer's in the same cell, per length, and is negative if stripes are preferred. It's a lone wall's only where the stripes reach nearly the whole uniform shift. Its width is twice the uniform shift over the steepest gradient between rows, and so can't be much under their spacing.", "known_errors": ["These walls weren't checked against measurements. Their energy follows the depth of the polar well, which differs widely between the methods."], "walls that start between two chains, in a period of 2 cells": {"energy_of_a_wall_meV_per_A": {"r²SCAN+rVV10": 0.09, "PBEsol": 0.5, "LDA": 0.46}, "share_of_the_uniform_shift_that_the_stripes_reach": {"r²SCAN+rVV10": 1.0, "PBEsol": 1.0, "LDA": 0.99}, "r²SCAN+rVV10": {"distance_between_walls_A": 7.3, "polar_shift_of_each_row_A": [-0.183, -0.183, 0.183, 0.183], "polar_shift_with_no_walls_A": 0.183}}, "walls that start between two chains, in a period of 4 cells": {"energy_of_a_wall_meV_per_A": {"r²SCAN+rVV10": 0.08, "PBEsol": 0.5, "LDA": 0.44}, "width_A": {"r²SCAN+rVV10": 3.6, "PBEsol": 3.6, "LDA": 3.6}, "share_of_the_uniform_shift_that_the_stripes_reach": {"r²SCAN+rVV10": 1.0, "PBEsol": 1.0, "LDA": 1.0}, "r²SCAN+rVV10": {"distance_between_walls_A": 14.5, "polar_shift_of_each_row_A": [-0.183, -0.183, 0.183, 0.183, 0.183, 0.183, -0.183, -0.183], "polar_shift_with_no_walls_A": 0.183}}, "methods_agree_on_its_energy's_sign": "too small to tell in some", "r²SCAN+rVV10_structure_of_the_wider_stripes_with_walls_between_two_chains": {"cell_A": [[3.7541, 0.0, 0.0], [0.0, 29.0881, 0.0], [0.0, 0.0, 18.0]], "fractional_positions": {"Ti": "0.9560 0.9375 0.5000; 0.9570 0.0626 0.5000; 0.0693 0.1874 0.5000; 0.0704 0.3125 0.5000; 0.0704 0.4375 0.5000; 0.0693 0.5626 0.5000; 0.9570 0.6874 0.5000; 0.9560 0.8125 0.5000", "O": "0.5048 0.9375 0.5000; 0.5058 0.0625 0.5000; 0.5205 0.1875 0.5000; 0.5216 0.3125 0.5000; 0.5216 0.4375 0.5000; 0.5205 0.5625 0.5000; 0.5058 0.6875 0.5000; 0.5048 0.8125 0.5000", "Br": "0.0125 0.0000 0.6010; 0.0125 0.0000 0.3990; 0.0132 0.1250 0.6011; 0.0132 0.1250 0.3989; 0.0138 0.2500 0.6010; 0.0138 0.2500 0.3990; 0.0142 0.3750 0.6010; 0.0142 0.3750 0.3990; 0.0138 0.5000 0.6010; 0.0138 0.5000 0.3990; 0.0132 0.6250 0.6011; 0.0132 0.6250 0.3989; 0.0125 0.7500 0.6010; 0.0125 0.7500 0.3990; 0.0121 0.8750 0.6010; 0.0121 0.8750 0.3990"}}, "run_times": ["r²SCAN+rVV10 relaxation in VASP, 6 runs (8 to 16 atoms): 519 to 1,601 s each on 16 vCPUs (AMD EPYC, Intel Xeon).", "r²SCAN+rVV10 relaxation in VASP, 4 runs (8 to 32 atoms): 1,511 to 3,927 s each on 32 vCPUs (AMD EPYC, Intel Xeon).", "r²SCAN+rVV10 single points in VASP, 6 runs (16 to 32 atoms): 225 to 1,948 s each on 32 vCPUs (AMD EPYC).", "PBEsol relaxation in VASP, 2 runs (8 atoms): 305 to 1,746 s each on 8 vCPUs (AMD EPYC).", "PBEsol relaxation in VASP, 4 runs (8 to 16 atoms): 260 to 1,244 s each on 16 vCPUs (AMD EPYC).", "PBEsol relaxation in VASP, 3 runs (32 atoms): 700 to 1,657 s each on 32 vCPUs (AMD EPYC).", "LDA relaxation in VASP, 2 runs (8 atoms): 301 to 1,688 s each on 8 vCPUs (Intel Xeon).", "LDA relaxation in VASP, 4 runs (8 to 16 atoms): 293 to 1,513 s each on 16 vCPUs (AMD EPYC, Intel Xeon).", "LDA relaxation in VASP, 3 runs (32 atoms): 695 to 1,842 s each on 32 vCPUs (AMD EPYC)."]}